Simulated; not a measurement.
{"series": "Adsorption of the dimethylaminosilanes on a free monolayer of MoS₂, with one top S in 16 missing", "what_changes": "the number of amino groups", "about": "These values are gathered from the members' own records, and the series may have further members that aren't given here. A pair of members is compared in the methods that have both. The methods disagree on it if two put it in opposite orders, each by more than any stated margin, and it's otherwise too close to tell if one is within that margin. Signs are counted likewise. A percentage is null where the mean size is within the margin. Agreement between methods doesn't show that they're right.", "quantities": [{"quantity": "adsorption energy, in eV", "methods_and_checks": ["Plane-wave PAW DFT, with one adsorbate in a periodic slab's cell. A learned potential proposed the poses, r²SCAN+rVV10 relaxed the best, and the other functionals took its lowest structure, which they relaxed again on metals and left as it was elsewhere, so another form may be lower in them. Each value is for the lowest structure found in which the adsorbate stays whole, counted from the clean slab and the free adsorbate, and is negative for binding. A member that reacted in every start, or in effect in its lowest structure, is missing. Reactions weren't searched for and no barrier was calculated, so a member with no remark on a lower product may be only metastable too. Members can also differ in their cell, as each one's coverage shows, and unlike surfaces in their slab's thickness and in how fully they're ended."], "members": [{"member": "SiH4", "note": "0.7 per nm²; no bond to the surface; its class is unchecked against measurements", "r²SCAN+rVV10": -0.18, "rev-vdW-DF2": -0.19, "RPBE-D3": -0.21, "HSE06-D3": -0.3, "ωB97M-V": -0.23}, {"member": "SiH3(NMe2)", "note": "0.7 per nm²; no bond to the surface; its class is unchecked against measurements", "r²SCAN+rVV10": -0.47, "rev-vdW-DF2": -0.47, "RPBE-D3": -0.51, "HSE06-D3": -0.65, "ωB97M-V": -0.56}, {"member": "SiH(NMe2)3", "note": "0.7 per nm²; no bond to the surface; its class is unchecked against measurements; its own record has a doubt", "r²SCAN+rVV10": -0.67, "rev-vdW-DF2": -0.66, "RPBE-D3": -0.75, "HSE06-D3": -0.96}], "agreement": {"margin": 0.05, "all methods": {"on_each_member's_sign": {"agree": 3, "disagree": 0}, "on_each_pair's_order": {"agree": 3, "disagree": 0}}, "rev-vdW-DF2 against r²SCAN+rVV10": {"on_each_member's_sign": {"agree": 3, "disagree": 0}, "on_each_pair's_order": {"agree": 3, "disagree": 0}, "mean_difference": 0.0, "mean_absolute_difference_as_percent_of_the_mean_size": 1.5, "mean_absolute_difference_in_changes_between_members_as_percent_of_their_mean_size": 4.1}, "RPBE-D3 against r²SCAN+rVV10": {"on_each_member's_sign": {"agree": 3, "disagree": 0}, "on_each_pair's_order": {"agree": 3, "disagree": 0}, "mean_difference": -0.05, "mean_absolute_difference_as_percent_of_the_mean_size": 11.4, "mean_absolute_difference_in_changes_between_members_as_percent_of_their_mean_size": 10.2}, "HSE06-D3 against r²SCAN+rVV10": {"on_each_member's_sign": {"agree": 3, "disagree": 0}, "on_each_pair's_order": {"agree": 3, "disagree": 0}, "mean_difference": -0.197, "mean_absolute_difference_as_percent_of_the_mean_size": 44.7, "mean_absolute_difference_in_changes_between_members_as_percent_of_their_mean_size": 34.7}, "ωB97M-V against r²SCAN+rVV10": {"on_each_member's_sign": {"agree": 2, "disagree": 0}, "on_each_pair's_order": {"agree": 1, "disagree": 0}, "mean_difference": -0.07, "mean_absolute_difference_as_percent_of_the_mean_size": 21.5, "mean_absolute_difference_in_changes_between_members_as_percent_of_their_mean_size": 13.8}}}]}